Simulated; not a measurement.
{"formula": "Sr5Pt2Ag", "space_group": "I4/mcm", "property": "Bader charges", "method": {"name": "r²SCAN, with Bader's analysis of the density", "program": "our DFT code", "known_error": "In our tests on over 100 crystals, our DFT code's and VASP's mean charges of an element differed by 0.01 e in the median, and by about 0.3 e at most, in perchlorates, where our DFT code's match a calculation with all the electrons."}, "notes": ["A Bader charge is not an oxidation state: in a salt it's usually smaller, and in an alloy it also counts how the atoms share the space.", "Our own script averages the atoms' charges, and gives any maximum of the density on a bond between two like atoms of a non-metal or metalloid to those atoms.", "Electrons between the atoms, as in an electride, count as an atom's unless the density has a maximum there.", "The values leave out spin–orbit coupling."], "values": {"mean_charges_e": {"Sr": 1.19, "Pt": -1.95, "Ag": -2.01}, "mean_basin_volumes_Å3": {"Sr": 24.2, "Pt": 39.7, "Ag": 56.7}, "electrons_outside_the_atoms_per_formula_unit": 0.05}, "structure": {"cell": {"a": 8.2, "c": 15.383}, "sites": [["Sr", "4c", 0, 0, 0], ["Sr", "16l", 0.1693, 0.6693, 0.1333], ["Pt", "8h", 0.3754, 0.8754, 0], ["Ag", "4a", 0, 0, 0.25]], "relaxed_in": "r²SCAN", "starting_structure": "a guess, made by putting other elements into another crystal's structure, and relaxing or resizing it with learned potentials"}, "ground_state": {"method": "r²SCAN", "program": "our DFT code", "energy_above_hull_meV_per_atom": 2, "magnetic_order": "none"}, "notes_on_the_results": {"notes": ["The density has maxima away from the nuclei, whose 0.05 electrons per formula unit belong to no atom."]}, "run_times": {"this_property": ["Our DFT code, r²SCAN single point with Bader charges (16 atoms, 200 k-points): 16 s on 16 vCPUs (AMD EPYC)."]}}